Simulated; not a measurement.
{"material": "Pmmn Cu₃Al(001) on R-3 Y₆WO₁₂(10-11)", "family": "metals on semiconductors and insulators", "design": {"substrate": "Y6WO12", "film": "Cu3Al", "fit": 1}, "method": "One abrupt interface between two stoichiometric slabs in vacuum, at 0 K, with the film strained to the substrate. Indices are on the axes of each space group's standard setting. Each crystal was relaxed beforehand in r²SCAN+rVV10 in VASP. The learned potential PET-MAD ranked its faces and endings, and with D3 chose the arrangement, and but for magnetic metals and some other magnets set the film's thinning and inner displacements and each slab's far face, which DFT holds as they are. r²SCAN+rVV10 in our DFT code (PAW, 480 eV, dipole correction) relaxed up to 6 Å on each side of the interface, and the same atoms of each slab alone, for up to three pairs of endings. The values are those of the pair with the highest work of separation less the cost of its two cuts, which is the potential's less what the bare slabs gain in DFT. Band edges are those of the unstrained bulk crystals in HSE06, plus any spin–orbit shift from r²SCAN in VASP, lined up by the atoms' potentials in each slab's middle, and followed to the interface along any field there.", "check_against_measurements": {"summary": "The barriers were compared with published measurements on 249 pairs, whatever face was measured and with a pair's two barriers related by its measured gap, and were 0.45 eV off for electrons and 0.53 for holes (root mean square), with the largest misses on wide gaps. Their differences between two substrates under one metal beat predicting none, though for electrons only narrowly without the gaps of over 5 eV, but those between two metals on one substrate didn't: they were 0.44 eV off against 0.38, though 70% of those measured at 0.2 eV or more had the right sign. The works were compared with those of 62 pairs, mostly from liquid drops on ceramics or glass and then raised by 28% (the median by which the solid metals' calculated surface energies exceed their liquids' measured surface tensions), and were 0.76 J/m² too high on average, most of all on nitrides, SiC and diamond, and their differences were worse than predicting none (1.04 against 0.54 J/m²). The dipole is unchecked. Where two metals' barriers were calculated to differ by 0.65 eV or more, the measured difference was typically a third of that, so a ranking of metals is the calculation's, and may not hold in real contacts. The 25 electron barriers that were calculated at 0.6 eV or less, with 1.5 eV or more for holes, were 0.5 eV too low on average. About a fifth of the library was added after this comparison: most of its magnets, ordered alloys and semimetals, every crystal of over 24 atoms, and those with Pr, Nd or a noble gas. Eleven electron barriers with those metals, seven of them Cr's, were then 0.77 eV off, or 0.43 without Cr on BN, which was 2.2 eV too low. Three more were stopped unfinished.", "properties": {"electron barrier": {"bar": "missed, with an error in a change of substrate of 0.63 eV, against a bar of 0.40 and 1.31 for predicting no change", "least_change_taken_as_resolved": "0.65 eV"}, "hole barrier": {"bar": "missed, with an error in a change of substrate of 0.80 eV, against a bar of 0.40 and 1.71 for predicting no change", "least_change_taken_as_resolved": "0.8 eV"}}, "failed": {"a barrier's change between two metals on one substrate": "an error of 0.44 eV, against a bar of 0.40 and 0.38 for predicting no change", "work of separation": "an error in a change of 1.04 J/m², against a bar of 0.45 and 0.54 for predicting no change"}}, "warnings": ["Nothing tests whether the two crystals would react, or whether this interface could be grown. Other faces, endings or oxygen contents can give very different values."], "caution": "Some of these results are doubtful; see the notes after them.", "substrate": {"formula": "Y6WO12", "space_group": "R-3", "lattice_lengths_A": [9.737, 9.737, 9.293], "face": "(10-11)", "cells_in_the_ending": 1, "outer_planes_before_relaxing": "YO, YO₂ at 0.7 Å, YO₂ at 1.8 Å, YO at 2.5 Å", "hse06_gap_eV": 4.42, "r2scan_rvv10_gap_without_spin_orbit_coupling_eV": 3.46, "spin_orbit_coupling_included": true, "bare_ionisation_energy_eV": 5.28, "bare_electron_affinity_eV": 0.86}, "film": {"formula": "Cu3Al", "space_group": "Pmmn", "lattice_lengths_A": [4.175, 5.096, 4.498], "face": "(001)", "cells_in_the_ending": 1, "outer_planes_before_relaxing": "CuAl, Cu₂ at 0.8 Å, Cu₂ at 2.2 Å", "note": "The lattice lengths are the unstrained crystal's, and the bare levels the strained film's.", "bare_work_function_eV": 4.41}, "fit": "2 cells of Cu₃Al(001) on 1 of Y₆WO₁₂(10-11), with [1-10] along [1-10-1], in 40.7 Å² and 105 atoms; the film is strained by +0.2% and −4.5% in the plane and +2.0% along its normal", "values": {"electron_barrier_eV": 0.23, "hole_barrier_eV": 4.19, "work_of_separation_J_per_m2": 2.33, "shortest_distance_across_A": 1.83, "interface_dipole_eV": 3.32}, "standard_errors": {}, "definitions": {"electron_barrier_eV": "The substrate's conduction edge less the Fermi level.", "hole_barrier_eV": "The Fermi level less the substrate's valence edge.", "work_of_separation_J_per_m2": "The energy to part the interface into two relaxed slabs, with the film still strained.", "shortest_distance_across_A": "The shortest distance between an atom of the substrate and one of the film.", "interface_dipole_eV": "How far joining raises the film's levels against the substrate's, from where a common vacuum level puts them."}, "search": ["the learned potential PET-MAD, with D3's dispersion, relaxed 48 placings of 6 pairs of endings, and has a work of separation of 2.71 J/m² for this one", "Y₆WO₁₂ ends, before relaxing and in one cell of its face, in YO, YO₂ at 0.7 Å, YO₂ at 1.8 Å, YO at 2.5 Å", "Cu₃Al ends, before relaxing and in one cell of its face, in CuAl, Cu₂ at 0.8 Å, Cu₂ at 2.2 Å"], "other_endings": ["in the same DFT with Y₆WO₁₂ ending in YO₂, YO at 0.8 Å, YO at 1.7 Å, O₂ at 2.4 Å, which ranks 0.38 J/m² behind: electron barrier 0.31 eV, hole barrier 4.11 eV, dipole +1.34 eV and work of separation 1.79 J/m² (its joined cell's furthest atom, of O, moved 0.68 Å)", "in the same DFT with Y₆WO₁₂ ending in YO, O₂ at 0.8 Å, WO at 1.2 Å, O at 1.6 Å, which ranks 0.60 J/m² behind: electron barrier 0.66 eV, hole barrier 3.76 eV, dipole +0.85 eV and work of separation 1.73 J/m² (its joined cell's furthest atom, of O, moved 0.60 Å)"], "bonding": "shortest distance across 1.83 Å (Al–O, the film's atom first); contacts within 1.17 times their covalent radii and 0.7 Å of both atoms' shortest: Al–O 7.4 per nm² at 1.83–1.87 Å, Cu–Y 19.6 per nm² at 2.89–3.48 Å", "structure": {"cell_A": [[6.418, 0.0, 0.0], [-0.967, 6.345, 0.0], [0.0, 0.0, 46.08]], "symbols": "O Y O O W O O Y O O Y Y O O O O Y Y O O Y O O W O O Y O O Y Y O O O O Y Y O O Y O O W O O Y O O Y Y O O O O Y Y O Al Cu Cu Cu Cu Cu Cu Al Al Cu Cu Cu Cu Cu Cu Al Al Cu Cu Cu Cu Cu Cu Al Al Cu Cu Cu Cu Cu Cu Al Al Cu Cu Cu Cu Cu Cu Al Al Cu Cu Cu Cu Cu Cu Al", "substrate_atoms": 57, "positions_from_the_learned_potential_A": [[5.46, 5.7, 7.11], [4.64, 0.21, 7.49], [3.87, 2.61, 7.38], [2.25, 1.04, 8.52], [2.55, 2.84, 8.58], [2.63, 4.83, 8.51], [0.69, 3.16, 8.72], [0.17, 5.49, 8.93], [5.54, 0.44, 9.37], [3.3, 2.87, 10.25], [5.65, 2.38, 10.36], [3.5, 5.38, 10.76], [5.54, 4.53, 10.81], [1.4, 6.01, 11.02], [4.67, 0.99, 11.9], [0.58, 2.51, 12.05], [2.55, 1.58, 12.17], [0.58, 4.65, 12.63], [2.96, 4.23, 12.74], [1.27, 0.29, 13.48], [5.77, 1.46, 13.69], [5.38, 3.81, 14.13], [3.3, 2.18, 14.39], [3.52, 4.09, 14.59], [3.74, 6.01, 14.79], [1.66, 4.38, 15.05], [2.23, 0.38, 15.48], [0.31, 1.55, 15.69], [4.08, 3.96, 16.43], [0.04, 3.54, 16.55], [5.48, 0.18, 17.02], [0.1, 5.68, 17.14], [3.37, 0.83, 17.28], [5.6, 2.14, 18.14], [1.49, 3.64, 18.28], [3.49, 2.79, 18.4], [1.55, 5.78, 18.87], [3.92, 5.35, 18.99], [2.24, 1.42, 19.73], [0.32, 2.57, 19.9], [-0.08, 4.93, 20.39], [4.24, 3.32, 20.65], [4.47, 5.22, 20.81], [5.62, 0.79, 21.07], [2.63, 5.51, 21.32], [3.18, 1.55, 21.72], [1.23, 2.64, 21.93], [5.08, 5.08, 22.69], [0.99, 4.64, 22.68], [-0.06, 1.28, 23.26], [1.97, 0.42, 23.33], [4.24, 2.09, 23.62], [0.27, 3.24, 24.43], [2.45, 4.63, 24.56], [4.62, 4.09, 24.72], [3.35, 0.51, 24.98], [5.59, 0.13, 25.11], [5.27, 4.0, 38.97], [0.69, 2.41, 38.92], [1.14, 4.79, 38.24], [2.98, 3.21, 38.24], [-0.23, 3.21, 36.73], [1.61, 1.62, 36.73], [0.21, 5.59, 35.96], [2.05, 4.0, 35.93], [5.26, 4.0, 34.49], [0.69, 2.42, 34.49], [1.13, 4.8, 33.68], [2.98, 3.21, 33.68], [-0.23, 3.21, 32.27], [1.61, 1.62, 32.27], [0.2, 5.59, 31.45], [2.05, 3.99, 31.46], [5.27, 3.99, 30.0], [0.69, 2.41, 29.95], [1.14, 4.76, 29.24], [2.95, 3.21, 29.21], [-0.25, 3.17, 27.65], [1.62, 1.62, 27.53], [0.36, 5.47, 27.09], [1.47, 3.61, 25.75], [2.54, 0.83, 38.97], [3.42, 5.59, 38.92], [4.83, 1.62, 38.24], [0.25, 0.04, 38.24], [3.46, 0.03, 36.73], [4.34, 4.79, 36.73], [3.9, 2.42, 35.96], [5.75, 0.83, 35.93], [2.54, 0.83, 34.49], [3.42, 5.59, 34.49], [4.82, 1.62, 33.68], [0.25, 0.04, 33.68], [3.46, 0.04, 32.27], [4.34, 4.8, 32.27], [3.9, 2.41, 31.46], [5.75, 0.84, 31.43], [2.53, 0.84, 29.99], [3.43, 5.59, 30.02], [4.83, 1.63, 29.16], [0.27, 0.05, 29.14], [3.49, 0.02, 27.83], [4.34, 4.77, 27.79], [3.8, 2.48, 27.05], [5.83, 0.75, 26.79]], "relaxed_positions_A": [[5.46, 5.7, 7.11], [4.64, 0.21, 7.49], [3.87, 2.61, 7.38], [2.25, 1.04, 8.52], [2.55, 2.84, 8.58], [2.63, 4.83, 8.51], [0.69, 3.16, 8.72], [0.17, 5.49, 8.93], [5.54, 0.44, 9.37], [3.3, 2.87, 10.25], [5.65, 2.38, 10.36], [3.5, 5.38, 10.76], [5.54, 4.53, 10.81], [1.4, 6.01, 11.02], [4.67, 0.99, 11.9], [0.58, 2.51, 12.05], [2.55, 1.58, 12.17], [0.58, 4.65, 12.63], [2.96, 4.23, 12.74], [1.27, 0.29, 13.48], [5.77, 1.46, 13.69], [5.38, 3.81, 14.13], [3.3, 2.18, 14.39], [3.52, 4.09, 14.59], [3.74, 6.01, 14.79], [1.66, 4.38, 15.05], [2.23, 0.38, 15.48], [0.31, 1.55, 15.69], [4.08, 3.96, 16.43], [0.04, 3.54, 16.55], [5.48, 0.18, 17.02], [0.1, 5.68, 17.14], [3.37, 0.83, 17.28], [5.6, 2.14, 18.14], [1.49, 3.64, 18.28], [3.49, 2.79, 18.4], [1.55, 5.78, 18.87], [3.92, 5.35, 18.99], [2.24, 1.42, 19.73], [0.31, 2.58, 19.93], [-0.06, 4.93, 20.38], [4.26, 3.31, 20.62], [4.48, 5.22, 20.83], [5.64, 0.8, 21.08], [2.63, 5.51, 21.3], [3.19, 1.55, 21.73], [1.25, 2.66, 21.93], [5.09, 5.06, 22.68], [1.0, 4.65, 22.7], [-0.04, 1.3, 23.29], [1.98, 0.42, 23.32], [4.25, 2.1, 23.61], [0.26, 3.26, 24.42], [2.45, 4.63, 24.55], [4.61, 4.09, 24.74], [3.36, 0.51, 25.0], [5.6, 0.13, 25.09], [5.26, 4.0, 39.04], [0.69, 2.42, 38.99], [1.14, 4.79, 38.31], [2.98, 3.21, 38.3], [-0.23, 3.21, 36.79], [1.61, 1.62, 36.79], [0.21, 5.59, 36.03], [2.05, 4.0, 36.0], [5.26, 4.01, 34.56], [0.69, 2.42, 34.56], [1.13, 4.8, 33.75], [2.98, 3.21, 33.75], [-0.23, 3.21, 32.33], [1.61, 1.63, 32.33], [0.2, 5.6, 31.49], [2.05, 4.0, 31.49], [5.28, 3.99, 30.03], [0.7, 2.41, 29.97], [1.15, 4.77, 29.25], [2.96, 3.21, 29.23], [-0.24, 3.16, 27.66], [1.63, 1.61, 27.51], [0.35, 5.46, 27.09], [1.47, 3.62, 25.77], [2.54, 0.83, 39.04], [3.42, 5.59, 38.99], [4.83, 1.62, 38.31], [0.25, 0.04, 38.3], [3.46, 0.04, 36.79], [4.34, 4.8, 36.79], [3.9, 2.42, 36.03], [5.75, 0.83, 36.0], [2.54, 0.83, 34.56], [3.42, 5.59, 34.56], [4.82, 1.63, 33.75], [0.25, 0.04, 33.75], [3.46, 0.04, 32.33], [4.34, 4.8, 32.33], [3.9, 2.41, 31.5], [5.75, 0.84, 31.45], [2.54, 0.84, 30.02], [3.43, 5.58, 30.05], [4.84, 1.63, 29.18], [0.28, 0.06, 29.16], [3.51, -0.0, 27.84], [4.36, 4.77, 27.82], [3.82, 2.47, 27.07], [5.81, 0.73, 26.8]], "largest_force_eV_per_A": 0.044}, "notes_on_the_results": {"known_limit": "The crystals have begun to react or mix, which the values include, where atoms have lost at least half of their shortest bonds to their own crystal and are bonded to the other: 1 Al of Cu₃Al (from Cu to O). Against measurements of liquid metals on crystals with a gap, this method's works of separation did worse than predicting no change. They are those of ideal, clean faces, and can be many times the measured ones, above all on diamond, SiC and nitrides.", "warnings": ["The joined cell has rearranged, moving an atom of Al in Cu₃Al by 1.3 Å, and another search could end elsewhere."]}, "run_times": ["structure search with the learned potential PET-MAD and D3 (105 atoms): 295 s on 16 vCPUs (AMD EPYC).", "r²SCAN+rVV10 potentials and edges of a bulk crystal in our DFT code (19 atoms): 6 s on 16 vCPUs (Intel Xeon).", "HSE06 band edges of a bulk crystal in our DFT code (19 atoms): 8 s on 60 vCPUs (AMD EPYC).", "r²SCAN+rVV10 relaxation of a slab in our DFT code, 7 runs (48 to 105 atoms): 104 to 631 s each on 16 vCPUs (AMD EPYC, Intel Xeon).", "r²SCAN+rVV10 single point of a slab in our DFT code, 7 runs (48 to 105 atoms): 50 to 490 s each on 16 vCPUs (AMD EPYC, Intel Xeon)."]}